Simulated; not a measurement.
{"material": "P2₁/c SrBiO₃(10-1) on P4₂/mnm GeO₂(110)", "family": "junctions of semiconductors and insulators", "design": {"substrate": "GeO2", "film": "SrBiO3", "fit": 1}, "method": "One abrupt interface between two stoichiometric slabs in vacuum, at 0 K, with the film strained to the substrate. Indices are on the axes of each space group's standard setting. Each crystal was relaxed beforehand in r²SCAN+rVV10 in VASP. The learned potential PET-MAD ranked its faces and endings, and with D3 chose the arrangement, and but for magnetic metals and some other magnets set the film's thinning and inner displacements and each slab's far face, which DFT holds as they are. r²SCAN+rVV10 in our DFT code (PAW, 480 eV, dipole correction) relaxed up to 6 Å on each side of the interface, and the same atoms of each slab alone, for up to three pairs of endings. The values are those of the pair with the highest work of separation less the cost of its two cuts, which is the potential's less what the bare slabs gain in DFT. Band edges are those of the unstrained bulk crystals in HSE06, plus any spin–orbit shift from r²SCAN in VASP, lined up by the atoms' potentials in each slab's middle, and followed to the interface along any field there.", "check_against_measurements": {"summary": "The valence offsets were compared with published measurements on 103 pairs, whatever face was measured, and the conduction offsets on 40, many of them derived from measured gaps. They were 0.91 and 0.93 eV off (root mean square). Half of the valence offsets were within 0.38 eV, but 19 missed by over 1 eV, and the worst by 3.9 eV. Sorted afterwards, those with a face that is said to be made neutral by a partly filled plane, or with a warning of a field, did no better than predicting no change, and those with a gap of over 6 eV were about 1.2 eV off. The work and the dipole are unchecked. About a fifth of the library was added after this comparison: most of its magnets, ordered alloys and semimetals, every crystal of over 24 atoms, and those with Pr, Nd or a noble gas.", "properties": {"valence offset": {"bar": "missed, with a mean error in a change of 0.92 eV, against a bar of 0.35 and 1.76 for predicting no change", "least_change_taken_as_resolved": "0.95 eV"}, "conduction offset": {"bar": "missed, with a mean error in a change of 0.70 eV, against a bar of 0.35 and 1.42 for predicting no change", "least_change_taken_as_resolved": "0.95 eV"}}}, "warnings": ["Spin–orbit coupling may close or invert SrBiO₃'s gap, which these edges don't allow for, so they may be out by a few tenths of an eV.", "Nothing tests how far the two crystals would react in time, or whether this interface could be grown. Other faces, endings or oxygen contents can give very different values."], "substrate": {"formula": "GeO2", "space_group": "P4_2/mnm", "lattice_lengths_A": [4.4, 4.4, 2.875], "face": "(110)", "cells_in_the_ending": 1, "outer_planes_before_relaxing": "O, Ge₂O₂ at 1.2 Å, O at 2.4 Å", "on_the_relaxed_bare_face": "each element's outermost atom lies at a depth of 0.0 Å for O and 1.1 Å for Ge", "hse06_gap_eV": 3.75, "r2scan_rvv10_gap_without_spin_orbit_coupling_eV": 2.51, "spin_orbit_coupling_included": true, "bare_ionisation_energy_eV": 9.32, "bare_electron_affinity_eV": 5.57}, "film": {"formula": "SrBiO3", "space_group": "P2_1/c", "lattice_lengths_A": [5.937, 6.121, 10.35], "face": "(10-1)", "cells_in_the_ending": 1, "outer_planes_before_relaxing": "O₂, O at 0.6 Å, Sr₂Bi₂ at 1.3 Å, O at 1.9 Å", "on_the_relaxed_bare_face": "each element's outermost atom lies at a depth of 0.0 Å for O, 0.6 Å for Sr and 0.7 Å for Bi", "note": "The lattice lengths are the unstrained crystal's, and the bare levels the strained film's.", "hse06_gap_eV": 1.09, "r2scan_rvv10_gap_without_spin_orbit_coupling_eV": 0.68, "spin_orbit_coupling_included": true, "bare_ionisation_energy_eV": 4.78, "bare_electron_affinity_eV": 3.69}, "fit": "1 cell of SrBiO₃(10-1) on 3 of GeO₂(110), with [010] along [1-10], in 53.7 Å² and 188 atoms; the film is strained by +1.7% and +1.7% in the plane and −1.6% along its normal", "values": {"valence_offset_eV": 2.02, "conduction_offset_eV": -0.64, "work_of_separation_J_per_m2": 2.03, "shortest_distance_across_A": 1.81, "interface_dipole_eV": -2.51, "alignment": "straddling (type I), with the lower conduction edge in SrBiO₃ and the higher valence edge in SrBiO₃"}, "standard_errors": {}, "definitions": {"valence_offset_eV": "The film's valence edge less the substrate's.", "conduction_offset_eV": "The film's conduction edge less the substrate's.", "work_of_separation_J_per_m2": "The energy to part the interface into two relaxed slabs, with the film still strained.", "shortest_distance_across_A": "The shortest distance between an atom of the substrate and one of the film.", "interface_dipole_eV": "How far joining raises the film's levels against the substrate's, from where a common vacuum level puts them."}, "search": ["the learned potential PET-MAD, with D3's dispersion, relaxed 32 placings of 2 pairs of endings, and has a work of separation of 1.95 J/m² for this one", "GeO₂ ends, before relaxing and in one cell of its face, in O, Ge₂O₂ at 1.2 Å, O at 2.4 Å", "SrBiO₃ ends, before relaxing and in one cell of its face, in O₂, O at 0.6 Å, Sr₂Bi₂ at 1.3 Å, O at 1.9 Å"], "other_endings": ["in the same DFT with SrBiO₃ ending in O, O at 0.6 Å, O at 1.2 Å, Sr₂Bi₂ at 1.9 Å (the cut goes through a plane of O₂, and leaves it partly filled, with O), which ranks 0.79 J/m² behind: valence offset +2.40 eV, conduction offset −0.26 eV, dipole −1.82 eV and work of separation 1.23 J/m², with a bare ionisation energy of 5.09 eV for SrBiO₃ and O–Ge nearest across (its joined cell's furthest atom, of O, moved 1.19 Å)"], "bonding": "shortest distance across 1.81 Å (O–Ge, the film's atom first); contacts within 1.17 times their covalent radii and 0.7 Å of both atoms' shortest: O–Ge 3.7 per nm² at 1.81–1.85 Å, Bi–O 1.9 per nm² at 2.44 Å, Sr–O 7.5 per nm² at 2.48–2.99 Å", "structure": {"cell_A": [[0.0, 6.222, 0.0], [-8.626, 0.0, 0.0], [0.0, 0.0, 56.0]], "symbols": "O Ge Ge O O O O Ge Ge O O O O Ge Ge O O O O Ge Ge O O O O Ge Ge O O O O Ge Ge O O O O Ge Ge O O O O Ge Ge O O O O Ge Ge O O O O Ge Ge O O O O Ge Ge O O O O Ge Ge O O O O Ge Ge O O O O Ge Ge O O O O Ge Ge O O O O Ge Ge O O O O Ge Ge O O O O Ge Ge O O O O O O Sr Bi Bi Sr O O O O O O Sr Bi Bi Sr O O O O O O Sr Bi Bi Sr O O O O O O Sr Bi Bi Sr O O O O O O Sr Bi Bi Sr O O O O O O Sr Bi Bi Sr O O O O O O Sr Bi Bi Sr O O O O O O Sr Bi Bi Sr O O O", "substrate_atoms": 108, "positions_from_the_learned_potential_A": [[-5.75, 0.0, 7.42], [-5.75, 3.11, 8.8], [-4.32, 6.22, 8.49], [-4.31, 1.96, 8.52], [-4.31, 4.26, 8.51], [-5.75, 6.22, 9.86], [-5.75, 3.11, 10.6], [-5.75, 6.22, 11.73], [-4.31, 3.11, 11.84], [-4.31, 5.0, 11.79], [-4.31, 1.22, 11.78], [-5.75, 3.11, 13.0], [-5.75, 0.0, 13.69], [-5.75, 3.11, 14.9], [-4.31, 0.0, 14.9], [-4.31, 1.9, 14.9], [-4.31, 4.32, 14.9], [-5.75, 0.0, 16.11], [-5.75, 3.11, 16.8], [-5.75, 0.0, 18.01], [-4.31, 3.11, 18.01], [-4.31, 5.01, 18.01], [-4.31, 1.21, 18.01], [-5.75, 3.11, 19.22], [-5.75, 0.0, 19.91], [-5.75, 3.11, 21.12], [-4.34, 0.0, 21.07], [-4.32, 1.9, 21.12], [-4.32, 4.32, 21.12], [-5.73, 6.21, 22.38], [-5.73, 3.12, 23.06], [-5.74, 6.22, 24.36], [-4.27, 3.12, 24.28], [-4.24, 5.06, 24.34], [-4.27, 1.21, 24.3], [-5.71, 3.06, 25.51], [-2.88, 0.0, 7.42], [-2.88, 3.11, 8.8], [-1.44, 6.22, 8.49], [-1.44, 1.96, 8.52], [-1.44, 4.26, 8.51], [-2.87, 6.22, 9.86], [-2.88, 3.11, 10.6], [-2.88, 6.22, 11.73], [-1.44, 3.11, 11.84], [-1.44, 5.0, 11.79], [-1.44, 1.22, 11.78], [-2.88, 3.11, 13.0], [-2.88, 0.0, 13.69], [-2.88, 3.11, 14.9], [-1.44, 0.0, 14.9], [-1.44, 1.9, 14.9], [-1.44, 4.32, 14.9], [-2.88, 0.0, 16.11], [-2.88, 3.11, 16.8], [-2.88, 0.0, 18.01], [-1.44, 3.11, 18.01], [-1.44, 5.01, 18.01], [-1.44, 1.21, 18.01], [-2.88, 3.11, 19.22], [-2.88, 0.0, 19.91], [-2.88, 3.11, 21.1], [-1.41, 6.22, 21.07], [-1.44, 1.9, 21.11], [-1.44, 4.32, 21.12], [-2.88, 0.01, 22.24], [-2.88, 3.11, 22.99], [-2.88, 0.06, 23.99], [-1.45, 3.15, 24.24], [-1.51, 5.05, 24.22], [-1.49, 1.21, 24.31], [-2.84, 3.18, 25.44], [-0.0, 0.0, 7.42], [-0.0, 3.11, 8.8], [-7.19, 6.22, 8.49], [-7.19, 1.96, 8.52], [-7.19, 4.26, 8.51], [-8.63, 6.22, 9.86], [-0.0, 3.11, 10.6], [-0.0, 6.22, 11.73], [-7.19, 3.11, 11.84], [-7.19, 5.0, 11.79], [-7.19, 1.22, 11.78], [0.0, 3.11, 13.0], [0.0, 0.0, 13.69], [0.0, 3.11, 14.9], [-7.19, 0.0, 14.9], [-7.19, 1.9, 14.9], [-7.19, 4.32, 14.9], [0.0, 0.0, 16.11], [0.0, 3.11, 16.8], [0.0, 0.0, 18.01], [-7.19, 3.11, 18.01], [-7.19, 5.01, 18.01], [-7.19, 1.21, 18.01], [0.0, 3.11, 19.22], [0.0, 0.0, 19.91], [-0.0, 3.11, 21.12], [-7.19, 6.22, 21.18], [-7.18, 1.9, 21.14], [-7.18, 4.32, 21.13], [-0.01, 6.22, 22.37], [-0.01, 3.11, 23.01], [-0.02, 6.19, 24.37], [-7.19, 3.06, 24.24], [-7.17, 4.98, 24.34], [-7.2, 1.18, 24.29], [-0.01, 3.13, 25.43], [-5.4, 2.48, 48.58], [-0.73, 2.66, 48.4], [-3.02, 4.41, 48.03], [-7.38, 1.31, 47.74], [-0.97, 4.5, 47.55], [-5.25, 4.38, 47.86], [-3.12, 1.69, 47.95], [-7.53, 4.96, 47.4], [-1.31, 0.26, 46.85], [-4.78, 0.52, 46.46], [-1.2, 3.8, 45.64], [-4.97, 3.64, 45.84], [-7.31, 1.94, 45.36], [-3.18, 5.18, 44.93], [-5.24, 1.69, 44.84], [-0.94, 1.71, 44.8], [-7.38, 4.48, 44.75], [-3.19, 1.5, 44.25], [-5.73, 6.13, 43.75], [-0.47, 5.98, 43.62], [-5.63, 2.85, 43.11], [-0.42, 3.03, 43.0], [-2.95, 4.52, 42.5], [-7.35, 1.34, 42.0], [-0.91, 4.79, 41.91], [-5.22, 4.79, 41.91], [-3.08, 2.03, 41.81], [-7.49, 5.06, 41.32], [-1.4, 0.34, 40.82], [-4.82, 0.52, 40.71], [-1.34, 3.61, 40.2], [-4.7, 3.46, 40.07], [-7.26, 1.94, 39.57], [-3.05, 5.13, 39.08], [-5.22, 1.68, 38.99], [-0.9, 1.68, 38.99], [-7.39, 4.46, 38.9], [-3.18, 1.42, 38.4], [-5.73, 6.13, 37.91], [-0.47, 5.98, 37.77], [-5.63, 2.85, 37.26], [-0.42, 3.03, 37.15], [-2.95, 4.52, 36.66], [-7.35, 1.34, 36.15], [-0.91, 4.79, 36.06], [-5.22, 4.79, 36.06], [-3.08, 2.03, 35.97], [-7.49, 5.06, 35.47], [-1.4, 0.34, 34.98], [-4.82, 0.52, 34.87], [-1.34, 3.61, 34.35], [-4.7, 3.46, 34.23], [-7.26, 1.94, 33.72], [-3.05, 5.13, 33.23], [-5.22, 1.68, 33.14], [-0.9, 1.68, 33.14], [-7.39, 4.46, 33.05], [-3.18, 1.42, 32.56], [-5.73, 6.13, 32.06], [-0.47, 5.98, 31.93], [-5.63, 2.85, 31.42], [-0.42, 3.05, 31.36], [-2.92, 4.59, 30.75], [-7.39, 1.36, 30.32], [-0.87, 4.81, 30.22], [-5.24, 4.83, 30.26], [-3.07, 1.98, 30.06], [-7.44, 5.0, 29.72], [-1.14, 0.47, 29.2], [-5.12, 0.61, 29.22], [-1.26, 3.7, 28.51], [-4.79, 3.5, 28.3], [-7.27, 2.0, 27.88], [-3.04, 4.87, 27.23], [-5.25, 1.64, 27.4], [-0.85, 1.61, 27.31], [-7.31, 4.5, 27.25], [-3.23, 1.13, 27.31], [-5.68, 6.16, 26.22], [-0.2, 6.08, 26.18]], "relaxed_positions_A": [[-5.75, 0.0, 7.42], [-5.75, 3.11, 8.8], [-4.32, 6.22, 8.49], [-4.31, 1.96, 8.52], [-4.31, 4.26, 8.51], [-5.75, 6.22, 9.86], [-5.75, 3.11, 10.6], [-5.75, 6.22, 11.73], [-4.31, 3.11, 11.84], [-4.31, 5.0, 11.79], [-4.31, 1.22, 11.78], [-5.75, 3.11, 13.0], [-5.75, 0.0, 13.69], [-5.75, 3.11, 14.9], [-4.31, 0.0, 14.9], [-4.31, 1.9, 14.9], [-4.31, 4.32, 14.9], [-5.75, 0.0, 16.11], [-5.75, 3.11, 16.8], [-5.75, 0.0, 18.01], [-4.31, 3.11, 18.01], [-4.31, 5.01, 18.01], [-4.31, 1.21, 18.01], [-5.75, 3.11, 19.22], [-5.75, 0.0, 19.91], [-5.75, 3.11, 21.13], [-4.34, 0.0, 21.08], [-4.32, 1.9, 21.11], [-4.32, 4.32, 21.11], [-5.73, 6.22, 22.37], [-5.73, 3.11, 23.05], [-5.74, 6.22, 24.37], [-4.28, 3.12, 24.28], [-4.24, 5.05, 24.33], [-4.27, 1.21, 24.29], [-5.72, 3.06, 25.5], [-2.88, 0.0, 7.42], [-2.88, 3.11, 8.8], [-1.44, 6.22, 8.49], [-1.44, 1.96, 8.52], [-1.44, 4.26, 8.51], [-2.87, 6.22, 9.86], [-2.88, 3.11, 10.6], [-2.88, 6.22, 11.73], [-1.44, 3.11, 11.84], [-1.44, 5.0, 11.79], [-1.44, 1.22, 11.78], [-2.88, 3.11, 13.0], [-2.88, 0.0, 13.69], [-2.88, 3.11, 14.9], [-1.44, 0.0, 14.9], [-1.44, 1.9, 14.9], [-1.44, 4.32, 14.9], [-2.88, 0.0, 16.11], [-2.88, 3.11, 16.8], [-2.88, 0.0, 18.01], [-1.44, 3.11, 18.01], [-1.44, 5.01, 18.01], [-1.44, 1.21, 18.01], [-2.88, 3.11, 19.22], [-2.88, 0.0, 19.91], [-2.88, 3.11, 21.12], [-1.41, 6.22, 21.08], [-1.43, 1.9, 21.11], [-1.44, 4.32, 21.11], [-2.88, 0.02, 22.24], [-2.88, 3.1, 23.0], [-2.88, 0.05, 23.99], [-1.45, 3.15, 24.25], [-1.51, 5.05, 24.21], [-1.49, 1.21, 24.3], [-2.85, 3.19, 25.44], [-0.0, 0.0, 7.42], [-0.0, 3.11, 8.8], [-7.19, 6.22, 8.49], [-7.19, 1.96, 8.52], [-7.19, 4.26, 8.51], [-8.63, 6.22, 9.86], [-0.0, 3.11, 10.6], [-0.0, 6.22, 11.73], [-7.19, 3.11, 11.84], [-7.19, 5.0, 11.79], [-7.19, 1.22, 11.78], [0.0, 3.11, 13.0], [0.0, 0.0, 13.69], [0.0, 3.11, 14.9], [-7.19, 0.0, 14.9], [-7.19, 1.9, 14.9], [-7.19, 4.32, 14.9], [0.0, 0.0, 16.11], [0.0, 3.11, 16.8], [0.0, 0.0, 18.01], [-7.19, 3.11, 18.01], [-7.19, 5.01, 18.01], [-7.19, 1.21, 18.01], [0.0, 3.11, 19.22], [0.0, 0.0, 19.91], [-0.0, 3.11, 21.13], [-7.19, 6.22, 21.18], [-7.18, 1.9, 21.14], [-7.18, 4.32, 21.13], [-0.02, 6.22, 22.37], [-0.01, 3.11, 23.01], [-0.02, 6.19, 24.38], [-7.19, 3.06, 24.24], [-7.17, 4.98, 24.33], [-7.2, 1.18, 24.29], [-0.01, 3.13, 25.43], [-5.4, 2.47, 48.59], [-0.72, 2.65, 48.41], [-3.02, 4.4, 48.04], [-7.37, 1.3, 47.75], [-0.97, 4.49, 47.56], [-5.25, 4.37, 47.87], [-3.11, 1.67, 47.96], [-7.52, 4.95, 47.42], [-1.31, 0.24, 46.86], [-4.77, 0.5, 46.47], [-1.19, 3.79, 45.65], [-4.97, 3.62, 45.85], [-7.3, 1.92, 45.37], [-3.18, 5.16, 44.95], [-5.24, 1.68, 44.85], [-0.93, 1.69, 44.81], [-7.37, 4.46, 44.76], [-3.18, 1.48, 44.26], [-5.73, 6.11, 43.76], [-0.46, 5.96, 43.63], [-5.63, 2.83, 43.12], [-0.41, 3.01, 43.01], [-2.94, 4.5, 42.51], [-7.35, 1.33, 42.01], [-0.9, 4.78, 41.92], [-5.22, 4.78, 41.92], [-3.08, 2.01, 41.82], [-7.48, 5.05, 41.33], [-1.39, 0.32, 40.83], [-4.81, 0.51, 40.72], [-1.33, 3.6, 40.21], [-4.7, 3.44, 40.08], [-7.26, 1.92, 39.58], [-3.04, 5.11, 39.09], [-5.21, 1.67, 39.0], [-0.9, 1.66, 39.0], [-7.38, 4.44, 38.91], [-3.17, 1.41, 38.41], [-5.73, 6.11, 37.92], [-0.46, 5.96, 37.78], [-5.63, 2.83, 37.27], [-0.41, 3.01, 37.16], [-2.94, 4.5, 36.67], [-7.35, 1.33, 36.16], [-0.9, 4.78, 36.07], [-5.22, 4.78, 36.07], [-3.08, 2.01, 35.98], [-7.48, 5.05, 35.48], [-1.39, 0.32, 34.99], [-4.81, 0.51, 34.88], [-1.33, 3.6, 34.36], [-4.7, 3.44, 34.24], [-7.26, 1.92, 33.73], [-3.04, 5.11, 33.24], [-5.21, 1.67, 33.15], [-0.9, 1.66, 33.15], [-7.38, 4.44, 33.06], [-3.17, 1.41, 32.57], [-5.73, 6.11, 32.07], [-0.46, 5.96, 31.94], [-5.63, 2.83, 31.43], [-0.41, 3.02, 31.34], [-2.91, 4.58, 30.76], [-7.38, 1.34, 30.34], [-0.87, 4.79, 30.24], [-5.23, 4.82, 30.27], [-3.06, 1.97, 30.09], [-7.43, 4.99, 29.72], [-1.14, 0.46, 29.19], [-5.11, 0.6, 29.23], [-1.25, 3.69, 28.5], [-4.78, 3.49, 28.3], [-7.27, 1.98, 27.89], [-3.03, 4.87, 27.26], [-5.24, 1.62, 27.41], [-0.85, 1.6, 27.32], [-7.3, 4.49, 27.27], [-3.22, 1.1, 27.3], [-5.68, 6.15, 26.22], [-0.2, 6.07, 26.18]], "largest_force_eV_per_A": 0.08}, "run_times": ["structure search with the learned potential PET-MAD and D3 (188 atoms): 1,020 s on 16 vCPUs (AMD EPYC).", "r²SCAN+rVV10 potentials and edges of a bulk crystal in our DFT code, 2 runs (6 to 20 atoms): 4 to 9 s each on 16 vCPUs (AMD EPYC).", "HSE06 band edges of a bulk crystal in our DFT code (6 atoms): 5 s on 16 vCPUs (AMD EPYC).", "HSE06 band edges of a bulk crystal in our DFT code (20 atoms): 9 s on 60 vCPUs (AMD EPYC).", "r²SCAN+rVV10 relaxation of a slab in our DFT code, 5 runs (80 to 188 atoms): 78 to 1,317 s each on 16 vCPUs (AMD EPYC).", "r²SCAN+rVV10 single point of a slab in our DFT code, 5 runs (80 to 188 atoms): 64 to 319 s each on 16 vCPUs (AMD EPYC)."]}